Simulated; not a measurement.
{"series": "Wet etching by F⁻, with 4 further water molecules: Si–OSiH₃, with OH or OSiH₃ on the centre", "what_changes": "the number of OSiH₃ groups on the centre", "about": "These values are gathered from the members' own records, and the series may have further members that aren't given here. A pair of members is compared in the methods that have both. The methods disagree on it if two put it in opposite orders, each by more than any stated margin, and it's otherwise too close to tell if one is within that margin. Signs are counted likewise. A percentage is null where the mean size is within the margin. Agreement between methods doesn't show that they're right.", "quantities": [{"quantity": "the free-energy barrier at 25 °C, in kJ/mol, as the largest rise from the separate reactants, their complex or an intermediate", "methods_and_checks": ["Each cluster is a free molecule, whose name gives the bond that breaks after a dash, or as atoms 1 and 2 of its SMILES, and one step's rate isn't a film's etch rate. The functionals' values are def2-TZVPD single points by PySCF 2.15.1, in SMD water unless another continuum is named, on B3LYP-D4's structures, which a learned potential proposed, and with B3LYP-D4's vibrations. Any CCSD(T) is Psi4 1.11's DLPNO, with MP2's correction to the basis limit and ωB97M-V's solvation. The separate reactants are the cluster alone, and the etchant with its waters, each at 1 mol/L but for water, which is pure. Every method's barrier is along the path whose top is the lowest found by ωB97M-V, though it may start from a minimum beside that path, and every method's highest free energy is on that same path, which needn't be the lowest by the other methods. These calculations missed their check against measurements. ωB97M-V's barriers are 13 kJ/mol (17%) off on average for molecules in water, and order 49 of 53 clearly different pairs rightly, but its differences are about as far off as the measured ones are large. Against films' etch rates it's 27 kJ/mol (30%) off for Si, Ge and their compounds, and 44 (54%) too low for metals' oxides. It orders only 24 of 35 clear pairs of films rightly, and wrongly makes nitride faster than silica in dilute HF, and Ge slower than Si in H₂O₂."], "members": [{"member": "Si(OH)₃–OSiH₃", "note": "Associative.", "ωB97M-V": 73.2, "PBE0-D3(BJ)": 72.5, "r²SCAN-D4": 61.5, "LC-ωPBE-D3(BJ)": 84.6, "CCSD(T)": 78.3, "ωB97M-V in C-PCM": 64.2}, {"member": "Si(OSiH₃)(OH)₂–OSiH₃", "note": "Associative.", "ωB97M-V": 76.8, "PBE0-D3(BJ)": 76.7, "r²SCAN-D4": 65.3, "LC-ωPBE-D3(BJ)": 88.5, "ωB97M-V in C-PCM": 67.6}], "agreement": {"margin": 4.0, "all methods": {"on_each_member's_sign": {"agree": 2, "disagree": 0}, "on_each_pair's_order": {"agree": 0, "disagree": 0, "too_close_to_tell": 1}}, "PBE0-D3(BJ) against ωB97M-V": {"on_each_member's_sign": {"agree": 2, "disagree": 0}, "on_each_pair's_order": {"agree": 0, "disagree": 0, "too_close_to_tell": 1}, "mean_difference": -0.4, "mean_absolute_difference_as_percent_of_the_mean_size": 0.5, "mean_absolute_difference_in_changes_between_members_as_percent_of_their_mean_size": null}, "r²SCAN-D4 against ωB97M-V": {"on_each_member's_sign": {"agree": 2, "disagree": 0}, "on_each_pair's_order": {"agree": 0, "disagree": 0, "too_close_to_tell": 1}, "mean_difference": -11.6, "mean_absolute_difference_as_percent_of_the_mean_size": 15.5, "mean_absolute_difference_in_changes_between_members_as_percent_of_their_mean_size": null}, "LC-ωPBE-D3(BJ) against ωB97M-V": {"on_each_member's_sign": {"agree": 2, "disagree": 0}, "on_each_pair's_order": {"agree": 0, "disagree": 0, "too_close_to_tell": 1}, "mean_difference": 11.5, "mean_absolute_difference_as_percent_of_the_mean_size": 15.4, "mean_absolute_difference_in_changes_between_members_as_percent_of_their_mean_size": null}, "ωB97M-V in C-PCM against ωB97M-V": {"on_each_member's_sign": {"agree": 2, "disagree": 0}, "on_each_pair's_order": {"agree": 0, "disagree": 0, "too_close_to_tell": 1}, "mean_difference": -9.1, "mean_absolute_difference_as_percent_of_the_mean_size": 12.1, "mean_absolute_difference_in_changes_between_members_as_percent_of_their_mean_size": null}}}, {"quantity": "the path's highest free energy above the separate reactants at 25 °C, in kJ/mol", "methods_and_checks": ["Each cluster is a free molecule, whose name gives the bond that breaks after a dash, or as atoms 1 and 2 of its SMILES, and one step's rate isn't a film's etch rate. The functionals' values are def2-TZVPD single points by PySCF 2.15.1, in SMD water unless another continuum is named, on B3LYP-D4's structures, which a learned potential proposed, and with B3LYP-D4's vibrations. Any CCSD(T) is Psi4 1.11's DLPNO, with MP2's correction to the basis limit and ωB97M-V's solvation. The separate reactants are the cluster alone, and the etchant with its waters, each at 1 mol/L but for water, which is pure. Every method's barrier is along the path whose top is the lowest found by ωB97M-V, though it may start from a minimum beside that path, and every method's highest free energy is on that same path, which needn't be the lowest by the other methods. These calculations missed their check against measurements. ωB97M-V's barriers are 13 kJ/mol (17%) off on average for molecules in water, and order 49 of 53 clearly different pairs rightly, but its differences are about as far off as the measured ones are large. Against films' etch rates it's 27 kJ/mol (30%) off for Si, Ge and their compounds, and 44 (54%) too low for metals' oxides. It orders only 24 of 35 clear pairs of films rightly, and wrongly makes nitride faster than silica in dilute HF, and Ge slower than Si in H₂O₂."], "members": [{"member": "Si(OH)₃–OSiH₃", "ωB97M-V": 73.2, "PBE0-D3(BJ)": 72.5, "r²SCAN-D4": 61.5, "LC-ωPBE-D3(BJ)": 84.6, "CCSD(T)": 78.3, "ωB97M-V in C-PCM": 64.2}, {"member": "Si(OSiH₃)(OH)₂–OSiH₃", "ωB97M-V": 76.8, "PBE0-D3(BJ)": 76.7, "r²SCAN-D4": 65.3, "LC-ωPBE-D3(BJ)": 88.5, "ωB97M-V in C-PCM": 67.6}], "agreement": {"margin": 4.0, "all methods": {"on_each_member's_sign": {"agree": 2, "disagree": 0}, "on_each_pair's_order": {"agree": 0, "disagree": 0, "too_close_to_tell": 1}}, "PBE0-D3(BJ) against ωB97M-V": {"on_each_member's_sign": {"agree": 2, "disagree": 0}, "on_each_pair's_order": {"agree": 0, "disagree": 0, "too_close_to_tell": 1}, "mean_difference": -0.4, "mean_absolute_difference_as_percent_of_the_mean_size": 0.5, "mean_absolute_difference_in_changes_between_members_as_percent_of_their_mean_size": null}, "r²SCAN-D4 against ωB97M-V": {"on_each_member's_sign": {"agree": 2, "disagree": 0}, "on_each_pair's_order": {"agree": 0, "disagree": 0, "too_close_to_tell": 1}, "mean_difference": -11.6, "mean_absolute_difference_as_percent_of_the_mean_size": 15.5, "mean_absolute_difference_in_changes_between_members_as_percent_of_their_mean_size": null}, "LC-ωPBE-D3(BJ) against ωB97M-V": {"on_each_member's_sign": {"agree": 2, "disagree": 0}, "on_each_pair's_order": {"agree": 0, "disagree": 0, "too_close_to_tell": 1}, "mean_difference": 11.5, "mean_absolute_difference_as_percent_of_the_mean_size": 15.4, "mean_absolute_difference_in_changes_between_members_as_percent_of_their_mean_size": null}, "ωB97M-V in C-PCM against ωB97M-V": {"on_each_member's_sign": {"agree": 2, "disagree": 0}, "on_each_pair's_order": {"agree": 0, "disagree": 0, "too_close_to_tell": 1}, "mean_difference": -9.1, "mean_absolute_difference_as_percent_of_the_mean_size": 12.1, "mean_absolute_difference_in_changes_between_members_as_percent_of_their_mean_size": null}}}]}